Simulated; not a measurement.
{"formula": "SnAs2Po4", "space_group": "R-3m", "property": "relaxed structure and formation energy", "method": {"name": "r²SCAN+rVV10", "program": "our DFT code", "known_error": "On layered crystals in our tests, it missed measured formation enthalpies by 0.08 eV per atom and volumes by 1.9% on average."}, "notes": ["The hull is built from a list of measured and predicted phases of these elements, in the same method. Most of those were relaxed by a learned potential and then loosely by DFT, which in a few left the potential's cell as it was.", "Without spin–orbit coupling, which lowers free atoms of Tl, Pb, Bi and Po, the cohesive energy is too high.", "The density takes Po's mass number as 209.", "A label such as Po1 counts that element's sites, in the structure's order.", "Our list of phases has no other structure of this formula, so none was compared.", "Nearly all the compounds of Po from which the hull is built are copies of like elements' compounds, so a missing competing phase is likelier than usual.", "Polonium has no stable isotope, so this crystal is radioactive."], "structure": {"cell": {"a": 4.302, "c": 40.552}, "sites": [["As", "6c", 0, 0, 0.4284], ["Sn", "3a", 0, 0, 0], ["Po", "6c", 0, 0, 0.1337], ["Po", "6c", 0, 0, 0.2844]], "relaxed_in": "r²SCAN+rVV10", "before_relaxation": {"source": "a guess, made by putting other elements into a known structure and scaling its cell", "space_group": "R-3m", "cell": {"a": 4.414, "c": 43.121}, "sites": [["As", "6c", 0, 0, 0.4237], ["Sn", "3a", 0, 0, 0], ["Po", "6c", 0, 0, 0.1294], ["Po", "6c", 0, 0, 0.2905]]}}, "values": {"formation_energy_eV_per_atom": 0.025, "energy_above_hull_meV_per_atom": 76, "cohesive_energy_eV_per_atom": 2.74, "band_gap_eV": 0.0, "states_at_fermi_level_per_eV_per_atom": null, "unenhanced_sommerfeld_coefficient_mJ_per_K2_per_mol_of_atoms": null, "density_g_per_cm3": 8.47, "volume_Å3_per_atom": 30.95, "magnetic_order": "none", "formation_energy_with_spin_orbit_eV_per_atom": 0.064, "band_gap_with_spin_orbit_eV": 0.0, "states_at_fermi_level_with_spin_orbit_per_eV_per_atom": null, "dimensions_of_bonding": 2, "is_polar": false, "nearest_neighbours_Å": {"As–Po": 2.94, "Sn–Po": 3.18}, "neighbours": {"As": "6 Po (3 at 2.94 and 3 at 3.11 Å) [AsPo₆ octahedron, angles 87 to 94°]", "Sn": "6 Po at 3.18 Å [octahedron, angles 85 to 95°]", "Po1": "3 As at 2.94 Å and 3 Po at 3.65 Å", "Po2": "3 As at 3.11 Å and 3 Sn at 3.18 Å"}, "lowest_mixture_of_other_formulas": [{"formula": "Po", "space_group": "P3_221", "share_of_atoms": 0.429, "formation_energy_eV_per_atom": -0.024, "lies_below_the_elements_reference": true, "structure_is_by_analogy": true}, {"formula": "SnPo", "space_group": "Fm-3m", "share_of_atoms": 0.286, "formation_energy_eV_per_atom": -0.144, "structure_is_by_analogy": true}, {"formula": "As", "share_of_atoms": 0.286}], "energy_above_that_mixture_meV_per_atom": 76}, "notes_on_the_results": {"notes": ["DFT reaches this structure both by itself and after a learned potential has taken the relaxation's first steps. No distortion of lower symmetry was looked for, except any that an order of spins or orbitals brings, so the crystal may be unstable against one.", "The values with spin–orbit coupling rest on a further run, with no atom moved. All the others leave it out. In our tests on six compounds, our DFT code and VASP differed by 0.01 eV per atom on average in the coupling's effect on the formation energy. Its states at the Fermi level have no value with spin–orbit coupling, since the further runs, on their own k-points, don't agree well enough with the ground state.", "Through its 3 As, each Po shares edges with 3 Po, and corners with 9 Po (Po–As–Po 87 to 175°). That count leaves out Sn.", "The strongest bonds, judged by their lengths, form layers, and the shortest contact between those is Po–Po at 3.65 Å.", "The formation energy is relative to grey Sn, grey As and simple cubic Po.", "The relaxed crystal is itself among the listed phases, one built by analogy.", "No moments survive from a start with parallel spins.", "It has no gap, as the valence and conduction bands overlap, by at least 0.21 eV.", "With spin–orbit coupling it has no gap, as the valence and conduction bands overlap by at least 0.26 eV. Without it there is none, as they overlap by at least 0.21 eV. The two overlaps come from different k-points, so a change in them needn't all be the coupling's.", "Spin–orbit coupling's change in the crystal's energy is from a second pair of runs, with it and without it, on a k-mesh about twice as fine as usual for those. On the usual one, the run without it missed the ground state's energy by 32 meV per atom, and on the finer one by 1. The coupling's change in the formation energy differs by 15 meV per atom between the two meshes, and no finer one was tried. Its other changes are from the first pair.", "No value is given for the states at the Fermi level or the Sommerfeld coefficient, since the k-mesh may be too coarse for them."]}, "run_times": {"relaxation_and_ground_state": ["The learned potential PET-MAD, first guess at the structure, which DFT may not use (7 atoms): 8 s on 4 vCPUs (AMD EPYC).", "Our DFT code, r²SCAN+rVV10 single point, 4 runs (7 atoms): from 11 s (100 k-points, light settings) to 52 s (49 k-points, spin-polarised) on 4 vCPUs (Intel Xeon), summing to 2.1 min.", "Our DFT code, r²SCAN+rVV10 relaxation, 4 runs (7 atoms): from 2.0 min (49 k-points, 9 steps) to 4.0 min (100 k-points, 15 steps) on 4 vCPUs (Intel Xeon), summing to 12 min.", "Our DFT code, r²SCAN+rVV10 relaxation (7 atoms, 196 k-points, 18 steps): 55 s on 16 vCPUs (AMD EPYC).", "Our DFT code, r²SCAN+rVV10 single point with band energies, 3 runs (7 atoms, 98 k-points): from 28 s (bands at 41 k-points) to 43 s (bands at 89 k-points) on 4 vCPUs (Intel Xeon), summing to 1.7 min.", "Our DFT code, r²SCAN+rVV10 single point with band energies (7 atoms, 98 k-points, bands at 340 k-points): 11 s on 16 vCPUs (AMD EPYC).", "Our DFT code, r²SCAN+rVV10 single point with density of states (7 atoms, 100 k-points, 800-point k-mesh for the density of states): 12 s on 16 vCPUs (Intel Xeon).", "Our DFT code, r²SCAN+rVV10 single point with density of states (7 atoms, 784 k-points): 61 s on 4 vCPUs (Intel Xeon).", "Our DFT code, r²SCAN+rVV10+SOC single point with density of states, 2 runs (7 atoms): 2.1 min (784 k-points) and 2.3 min (100 k-points, 800-point k-mesh for the density of states) on 16 vCPUs (Intel Xeon).", "Our DFT code, r²SCAN+rVV10+SOC single point with band energies (7 atoms, 100 k-points, bands at 10 k-points): 41 s on 16 vCPUs (Intel Xeon).", "Our DFT code, r²SCAN+rVV10+SOC single point with band energies (7 atoms, 784 k-points, bands at 10 k-points): 10 min on 4 vCPUs (Intel Xeon).", "Together these used 3.5 vCPU-hours."]}}